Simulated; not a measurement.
{"series": "Single impacts of F on a free monolayer of h-BN, along the normal, aimed at a point 0.1 Å from the highest B atom", "what_changes": "the impact's energy", "about": "These values are gathered from the members' own records, and the series may have further members that aren't given here. A pair of members is compared in the methods that have both. The methods disagree on it if two put it in opposite orders, each by more than any stated margin, and it's otherwise too close to tell if one is within that margin. Signs are counted likewise. A percentage is null where the mean size is within the margin. Agreement between methods doesn't show that they're right.", "quantities": [{"quantity": "the projectile's greatest depth beneath the host's highest atom, in Å", "methods_and_checks": ["Each value is from one trajectory of a neutral atom into a slab at rest, by Born–Oppenheimer dynamics in VASP in the functional that is named. It hasn't been checked against measurements."], "members": [{"member": "5 eV", "note": "Its own record lists a doubt.", "r²SCAN": -1.23}, {"member": "25 eV", "note": "Its own record lists a doubt.", "r²SCAN": -0.82}]}, {"quantity": "the greatest kinetic energy of any of the slab's atoms, in eV", "methods_and_checks": ["Each value is from one trajectory of a neutral atom into a slab at rest, by Born–Oppenheimer dynamics in VASP in the functional that is named. It hasn't been checked against measurements."], "members": [{"member": "5 eV", "note": "Its own record lists a doubt.", "r²SCAN": 3.13}, {"member": "25 eV", "note": "Its own record lists a doubt.", "r²SCAN": 15.61}]}, {"quantity": "the potential energy at the step with the greatest force on the projectile, in eV", "methods_and_checks": ["Single points in VASP on structures from one r²SCAN trajectory for each member, counted from the slab at rest and the projectile far away. All the methods share those structures, and what an impact leaves is partly chance, so their agreement doesn't make a jump between members a trend. No such energy has been checked against a measurement."], "members": [{"member": "5 eV", "note": "Its own record lists a doubt.", "r²SCAN": 3.3, "r²SCAN+rVV10": 3.23, "PBEsol": 2.74, "RPBE": 3.68, "HSE06": 3.61}, {"member": "25 eV", "note": "Its own record lists a doubt.", "r²SCAN": 14.06, "r²SCAN+rVV10": 13.99, "PBEsol": 13.35, "RPBE": 14.57}], "agreement": {"margin": 0.2, "all methods": {"on_each_member's_sign": {"agree": 2, "disagree": 0}, "on_each_pair's_order": {"agree": 1, "disagree": 0}}, "r²SCAN+rVV10 against r²SCAN": {"on_each_member's_sign": {"agree": 2, "disagree": 0}, "on_each_pair's_order": {"agree": 1, "disagree": 0}, "mean_difference": -0.07, "mean_absolute_difference_as_percent_of_the_mean_size": 0.8, "mean_absolute_difference_in_changes_between_members_as_percent_of_their_mean_size": 0.0}, "PBEsol against r²SCAN": {"on_each_member's_sign": {"agree": 2, "disagree": 0}, "on_each_pair's_order": {"agree": 1, "disagree": 0}, "mean_difference": -0.635, "mean_absolute_difference_as_percent_of_the_mean_size": 7.3, "mean_absolute_difference_in_changes_between_members_as_percent_of_their_mean_size": 1.4}, "RPBE against r²SCAN": {"on_each_member's_sign": {"agree": 2, "disagree": 0}, "on_each_pair's_order": {"agree": 1, "disagree": 0}, "mean_difference": 0.445, "mean_absolute_difference_as_percent_of_the_mean_size": 5.1, "mean_absolute_difference_in_changes_between_members_as_percent_of_their_mean_size": 1.2}}}]}